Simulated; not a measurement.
{"series": "N at the grain boundaries of Ta (bcc)", "what_changes": "the boundary", "about": "These values are gathered from the members' own records, and the series may have further members that aren't given here. A pair of members is compared in the methods that have both. The methods disagree on it if two put it in opposite orders, each by more than any stated margin, and it's otherwise too close to tell if one is within that margin. Signs are counted likewise. A percentage is null where the mean size is within the margin. Agreement between methods doesn't show that they're right.", "quantities": [{"quantity": "segregation energy, in eV: the guest's lowest form at the boundary less its lowest in the bulk, so negative where it's bound", "methods_and_checks": ["r²SCAN relaxations, from a learned potential's search, with the other methods as single points on those structures, scaled to their own lattices. They're at 0 K, with one guest in a small periodic cell. In our tests on 14 cases in metals, twice the area moved the lowest segregation energy by 0.04 eV on average (6% of the mean size, and at most 0.20 eV), and the change in the work of separation by 0.05 eV on average (5% of the mean size, and at most 0.39 eV). Harder searches on other potentials found a form over 0.05 eV lower, in the bulk or at the boundary, in none of 40 random cases, and on the faces in 1 of 40. This sort missed its lab check, of segregation energies in metals. Differences between guests' enthalpies in one metal were off by 0.43 eV, or 139% of their measured size. The median of three of our higher-energy boundaries stood for a polycrystal. Ours is the lowest site's energy at 0 K, while a measurement is made hot, and averages over many sites."], "members": [{"member": "Σ3 (112)[1-10] symmetric tilt boundary", "r²SCAN": -0.39, "PBEsol": -0.42, "RPBE": -0.38}, {"member": "Σ3 (111)[1-10] symmetric tilt boundary", "r²SCAN": -0.67, "PBEsol": -0.68, "RPBE": -0.62}], "agreement": {"margin": 0.05, "all methods": {"on_each_member's_sign": {"agree": 2, "disagree": 0}, "on_each_pair's_order": {"agree": 1, "disagree": 0}}, "PBEsol against r²SCAN": {"on_each_member's_sign": {"agree": 2, "disagree": 0}, "on_each_pair's_order": {"agree": 1, "disagree": 0}, "mean_difference": -0.02, "mean_absolute_difference_as_percent_of_the_mean_size": 3.8, "mean_absolute_difference_in_changes_between_members_as_percent_of_their_mean_size": 7.1}, "RPBE against r²SCAN": {"on_each_member's_sign": {"agree": 2, "disagree": 0}, "on_each_pair's_order": {"agree": 1, "disagree": 0}, "mean_difference": 0.03, "mean_absolute_difference_as_percent_of_the_mean_size": 5.7, "mean_absolute_difference_in_changes_between_members_as_percent_of_their_mean_size": 14.3}}}, {"quantity": "change in the ideal work of separation, in eV for each guest, when the boundary is parted into two free faces, with the guest in its lowest form on or just under either face", "methods_and_checks": ["r²SCAN relaxations, from a learned potential's search, with the other methods as single points on those structures, scaled to their own lattices. They're at 0 K, with one guest in a small periodic cell. In our tests on 14 cases in metals, twice the area moved the lowest segregation energy by 0.04 eV on average (6% of the mean size, and at most 0.20 eV), and the change in the work of separation by 0.05 eV on average (5% of the mean size, and at most 0.39 eV). Harder searches on other potentials found a form over 0.05 eV lower, in the bulk or at the boundary, in none of 40 random cases, and on the faces in 1 of 40. This sort passed its lab check, of the sign of a guest's effect on cohesion in metals. Most of those measurements are loose, and the size of the change is unchecked."], "members": [{"member": "Σ3 (112)[1-10] symmetric tilt boundary", "note": "In r²SCAN, on the faces, the cell without the guest is magnetic, which may be an artefact.", "r²SCAN": 0.07, "PBEsol": 0.14, "RPBE": -0.09}, {"member": "Σ3 (111)[1-10] symmetric tilt boundary", "note": "In r²SCAN, on the faces, the cell without the guest is magnetic, which may be an artefact.", "r²SCAN": 0.47, "PBEsol": 0.56, "RPBE": 0.33}], "agreement": {"margin": 0.05, "all methods": {"on_each_member's_sign": {"agree": 1, "disagree": 1}, "on_each_pair's_order": {"agree": 1, "disagree": 0}}, "PBEsol against r²SCAN": {"on_each_member's_sign": {"agree": 2, "disagree": 0}, "on_each_pair's_order": {"agree": 1, "disagree": 0}, "mean_difference": 0.08, "mean_absolute_difference_as_percent_of_the_mean_size": 29.6, "mean_absolute_difference_in_changes_between_members_as_percent_of_their_mean_size": 5.0}, "RPBE against r²SCAN": {"on_each_member's_sign": {"agree": 1, "disagree": 1}, "on_each_pair's_order": {"agree": 1, "disagree": 0}, "mean_difference": -0.15, "mean_absolute_difference_as_percent_of_the_mean_size": 55.6, "mean_absolute_difference_in_changes_between_members_as_percent_of_their_mean_size": 5.0}}}]}